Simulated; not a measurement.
{"title": "Ordered monolayers of R–PO(OH)₂ (R = dodecyl) on bare tetragonal W₂N(001), of the β-Mo₂N type, with an N-rich top layer", "method": "Plane-wave PAW DFT in VASP 6.6.1, at 0 K with no vibrations. rev-vdW-DF2 relaxed the structures, and r²SCAN+rVV10, optB88-vdW and BEEF-vdW are single points on those. The three vdW-DFs use VASP's recommended PAW datasets at 500 eV, and r²SCAN+rVV10 harder ones at 600 eV. The single points have real-space projectors, a dipole correction and on a metal a finer mesh of k-points than the relaxations. Smearing is Gaussian, of 0.15 eV on a metal and otherwise 0.03, and energies are extrapolated to none. At each density, rigid molecules with extended chains were packed from random starts, the learned potential PET-MAD-S with D3 relaxed and varied the best of those, and DFT relaxed the lowest few. The free molecule is the lowest of up to four conformers, with its chain extended. A second search on the potential began from the lowest arrangements of the heads and their protons that it had found with ethyl tails.", "known_errors": "This kind of calculation missed our marks against measured monolayers, each of which was compared at its measured density, or else at the one with the lowest energy per molecule. For 33 layers the change of work function was off by 0.5 to 0.6 eV (69 to 87%, by the functional), mostly too negative, which is about as poor as guessing one value. Only 8 of those were measured from a clean face, and there rev-vdW-DF2 was off by 0.4 eV (56%). The tilts of 22 were off by 23° (109%), mostly too large. The thicknesses of 13 were off by 18%, and the densities of 18 by 19%, both mostly too small. The energies are unchecked. A second, harder search of 55 random layers found a packing over 0.1 eV lower for 3 of them, by up to 0.3 eV (16%). It moved their changes of work function, which depend strongly on the packing, by about 0.14 eV (12%) on average, and by up to 1.6 eV. Finer k-points moved 16 layers' energies by at most 0.02 eV (0.3% on average). The layer is a perfect crystal with at most three molecules in its cell, on a flat face. So small a cell can space the heads unevenly, which overstates a layer's crowding. A real layer has disordered chains, domains and pinholes, and may rebuild the face, as thiolates do on Cu, Ag and Au by binding adatoms. The search started from the stated form of the head, with acidic protons free to move, so another form may be lower. No barrier to forming the layer, or to its falling apart, was calculated. The energies leave out the entropy that a gas loses on binding, and any solvent, so they don't by themselves say which density forms. ", "face": {"name": "bare tetragonal W₂N(001), of the β-Mo₂N type, with an N-rich top layer", "made": "The slab was cut from the bulk crystal, with 4 atomic layers. The lowest 2 are held at the bulk's places. A wide search with a learned potential then found this form, in which the second layer's N have moved up into the top one. In rev-vdW-DF2, in our DFT code and a larger cell, it's 2.9 eV per nm² lower than the relaxed cut. It keeps the lattice constants of r²SCAN+rVV10, and was relaxed again in each layer's own cell.", "caveat": "This ordered crystal is a model of the cubic phase, whose N atoms are disordered. In r²SCAN+rVV10 this slab can have weak magnetic moments, which may be an artefact of the functional. The values here are with no spin. A layer may bind the face as it was cut so much more strongly as to undo this form, which the search didn't try."}, "molecule": {"formula": "C₁₂H₂₇O₃P", "smiles": "OP(=O)(O)CCCCCCCCCCCC", "R": "dodecyl"}, "equation": "R–PO(OH)₂ → RPO₃H* + ½ H₂", "notation": "* marks what is on the face, and a negative energy is downhill from the clean face and the gas. A tilt is from the face's normal, and the thickness runs from the clean face's highest atom to each molecule's highest, both other than H, and is averaged over the cell's molecules. The change of work function is that of the vacuum level over the face, against that under the slab.", "layers": [{"molecules_per_nm²": 3.64, "area_per_molecule_Å²": 27.5, "molecules_in_the_cell": 2, "k_points": "5×7", "energy_of_the_equation_per_molecule_eV": {"rev-vdW-DF2": -4.14, "r²SCAN+rVV10": -4.49, "optB88-vdW": -4.63, "BEEF-vdW": -3.48}, "energy_per_area_in_rev-vdW-DF2_eV_per_nm²": -15.1, "change_of_work_function_eV": {"rev-vdW-DF2": -0.8, "r²SCAN+rVV10": -0.63, "optB88-vdW": -0.76, "BEEF-vdW": -0.68}, "work_function_of_the_clean_slab_eV": {"rev-vdW-DF2": 4.02, "r²SCAN+rVV10": 3.65, "optB88-vdW": 4.02, "BEEF-vdW": 3.97}, "tilt_of_each_tail_degrees": [52, 50], "thickness_Å": 13.0, "gauche_bonds_within_the_cell's_tails": 0, "each_molecule's_bonds_to_the_face_Å": ["O–W 2.11, O–W 2.18", "O–W 2.12, O–W 2.23"], "packings_relaxed_with_the_potential": 236, "DFT's_other_packings_above_it_eV_per_molecule": [0.09, 0.09, 0.16]}], "structure_of_one_layer": {"molecules_per_nm²": 3.64, "cell_Å": [[-3.026, 9.077, 0.0], [-6.051, 0.0, 0.0], [0.0, 0.0, 42.0]], "atoms_Å": ["W -6.05 3.03 1.00 held", "N -1.51 1.51 1.14 held", "W 0.00 0.00 1.29 held", "W -4.54 1.51 2.96 held", "N -3.03 0.00 3.10 held", "W -7.56 7.56 3.25 held", "W -6.07 -0.00 5.09", "W -2.97 6.03 5.17", "W -7.56 7.64 7.04", "W -4.51 7.46 6.99", "N -3.13 3.02 7.17", "N -2.96 6.04 7.30", "W -3.03 -0.00 1.00 held", "N -7.56 7.56 1.14 held", "W -6.05 6.05 1.29 held", "W -4.54 7.56 2.96 held", "N -3.03 6.05 3.10 held", "W -4.54 4.54 3.25 held", "W -6.05 6.04 5.10", "W -5.99 2.98 5.18", "W -4.53 4.63 7.00", "W -7.55 4.45 7.01", "N -6.15 -0.01 7.17", "N -5.92 3.03 7.27", "W -3.03 6.05 1.00 held", "N -4.54 4.54 1.14 held", "W -3.03 3.03 1.29 held", "W -1.51 4.54 2.96 held", "N -6.05 3.03 3.10 held", "W -1.51 1.51 3.25 held", "W -3.06 3.01 5.10", "W -3.00 0.00 5.18", "W -1.50 1.62 7.03", "W -4.52 1.38 7.04", "N -6.10 6.05 7.20", "N -5.91 9.05 7.27", "O -7.56 1.79 9.21", "P -7.31 3.15 9.94", "O -7.65 4.38 9.12", "O -5.79 3.18 10.39", "C -8.36 3.20 11.40", "C -8.58 4.61 11.98", "C -9.75 4.61 12.97", "C -10.08 5.99 13.53", "C -11.27 5.98 14.49", "C -11.59 7.34 15.09", "C -12.78 7.33 16.04", "C -13.05 8.68 16.71", "C -14.26 8.68 17.64", "C -14.49 10.01 18.35", "C -15.72 9.99 19.26", "C -15.97 11.31 19.98", "H -5.26 2.42 9.94", "H -9.32 2.80 11.05", "H -7.97 2.50 12.16", "H -8.80 5.30 11.15", "H -7.66 4.97 12.47", "H -9.54 3.91 13.80", "H -10.64 4.21 12.45", "H -10.30 6.69 12.69", "H -9.19 6.41 14.05", "H -11.08 5.25 15.30", "H -12.16 5.60 13.95", "H -11.78 8.07 14.27", "H -10.70 7.72 15.63", "H -12.62 6.56 16.83", "H -13.69 7.01 15.49", "H -13.17 9.46 15.93", "H -12.15 8.98 17.28", "H -14.15 7.87 18.39", "H -15.16 8.42 17.05", "H -14.59 10.82 17.61", "H -13.60 10.26 18.96", "H -16.61 9.73 18.65", "H -15.62 9.18 20.00", "H -16.87 11.27 20.61", "H -16.10 12.14 19.26", "H -15.12 11.57 20.63", "O -7.60 7.71 9.15", "P -7.27 8.94 10.00", "O -7.57 10.28 9.27", "O -5.75 8.96 10.46", "C -8.23 8.77 11.51", "C -8.05 9.87 12.57", "C -9.17 9.83 13.62", "C -9.28 11.13 14.42", "C -10.52 11.16 15.33", "C -10.72 12.50 16.04", "C -11.97 12.54 16.91", "C -12.20 13.88 17.60", "C -13.43 13.89 18.51", "C -13.69 15.24 19.19", "C -14.94 15.24 20.07", "C -15.21 16.58 20.74", "H -5.22 9.68 9.96", "H -9.28 8.71 11.18", "H -7.97 7.77 11.91", "H -8.07 10.86 12.09", "H -7.06 9.77 13.05", "H -9.04 8.97 14.29", "H -10.14 9.66 13.10", "H -9.32 11.98 13.72", "H -8.37 11.28 15.03", "H -10.45 10.35 16.08", "H -11.42 10.94 14.72", "H -10.77 13.31 15.28", "H -9.83 12.73 16.66", "H -11.91 11.74 17.67", "H -12.86 12.29 16.29", "H -12.30 14.68 16.83", "H -11.31 14.15 18.19", "H -13.32 13.11 19.28", "H -14.32 13.61 17.92", "H -13.79 16.03 18.42", "H -12.81 15.52 19.80", "H -15.82 14.95 19.45", "H -14.85 14.45 20.84", "H -16.14 16.55 21.35", "H -15.33 17.38 20.00", "H -14.39 16.87 21.41"]}, "run_times": ["rev-vdW-DF2 relaxation of a molecule in VASP, with the learned potential PET-MAD-S choosing the steps, 4 runs (43 atoms): 391 to 605 s each on 32 vCPUs (AMD EPYC, Intel Xeon).", "single points of a molecule in VASP, in rev-vdW-DF2, optB88-vdW, BEEF-vdW (43 atoms): 412 s on 32 vCPUs (AMD EPYC).", "single points of a molecule in VASP, in r²SCAN+rVV10 (43 atoms): 683 s on 32 vCPUs (AMD EPYC).", "rev-vdW-DF2 relaxation of a molecule in VASP, with the learned potential PET-MAD-S choosing the steps (2 atoms): 160 s on 8 vCPUs (AMD EPYC).", "single points of a molecule in VASP, in rev-vdW-DF2, optB88-vdW, BEEF-vdW (2 atoms): 206 s on 8 vCPUs (AMD EPYC).", "single points of a molecule in VASP, in r²SCAN+rVV10 (2 atoms): 183 s on 8 vCPUs (AMD EPYC).", "search over packings with the learned potential PET-MAD-S and D3, 6 runs (60 to 120 atoms): 462 to 2,093 s each on 32 vCPUs (AMD EPYC, Intel Xeon).", "rev-vdW-DF2 relaxation in VASP, with the learned potential PET-MAD-S choosing the steps, 4 runs (120 atoms): 3,187 to 6,602 s each on 32 vCPUs (AMD EPYC, Intel Xeon).", "rev-vdW-DF2 relaxation in VASP, with the learned potential PET-MAD-S choosing the steps, 2 runs (36 atoms): 2,417 to 3,456 s each on 16 vCPUs (AMD EPYC, Intel Xeon).", "single points in VASP, in rev-vdW-DF2, optB88-vdW, BEEF-vdW (120 atoms): 5,870 s on 32 vCPUs (AMD EPYC).", "single points in VASP, in r²SCAN+rVV10, 2 runs (36 to 120 atoms): 4,356 to 7,684 s each on 32 vCPUs (AMD EPYC).", "single points in VASP, in rev-vdW-DF2, with spin (120 atoms): 1,736 s on 32 vCPUs (AMD EPYC).", "single points in VASP, in rev-vdW-DF2, optB88-vdW, BEEF-vdW (36 atoms): 5,066 s on 16 vCPUs (AMD EPYC)."]}